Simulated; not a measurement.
{"film": "amorphous In–Zn oxide (In:Zn = 1:5)", "defect": "one added O", "series": "Added O atoms in amorphous In–Zn oxide (In:Zn = 1:5), from site to site", "method": "Plane-wave PAW DFT in our DFT code, at the one k-point (¼, ¼, ¼) and at the film's own fixed lattice. r²SCAN found the structures, with the middle of a smooth cutoff at 330 eV in the searches and then at 540 eV. HSE06, DD-PBE0 and HISS are single points at those structures, at 510 eV. DD-PBE0 has 1/ε∞ = 0.253 of exact exchange, by the film's calculated ε∞, and HISS is a double range-separated hybrid. An even number of electrons was relaxed without spin, and then tested for a lower magnetic state in r²SCAN, but in the hybrids only at a peroxide's saddles with a narrow gap. \"HSE06, relaxed\" is no single point, but has each structure converged again in HSE06. At each charge DFT relaxed starting structures about the site. Where a first round of those gave a form of the wanted sort, with an even number of electrons, a learned potential proposed more. The lowest form of that sort was taken, which needn't be the lowest in the cell. Where hops were searched, it then settled, step by step, into any lower minimum that it reaches with its charge kept, either over less than 0.2 eV or, if that minimum is no hop away, by a way no higher than its lowest hop. The film wasn't annealed about it. At −2 the added O is an oxide ion like the rest, and is taken to be the one that is left over when all O are matched to the perfect film's sites by the least movement. At 0 two O are bonded, as a peroxide. The first starts lay within about 3.5 Å of the chosen O, and were followed wherever they relaxed to. The charge −1, which has one hole within 4.2 Å of the added O, was searched from their forms. A single hole counts as trapped if two atoms have at least 0.45 of its spin in r²SCAN, by Hirshfeld's moments. r²SCAN tends to spread a hole, and to distort the film too little about it. It may find none where a hybrid would, and the hybrids' single points may bind one too weakly. That, or a missed form, would make the correlation energy U too low. So a hole was also relaxed in HSE06 directly, with the metals pushed back from one O near the defect, and the spin set there. It began from r²SCAN's lowest minimum, or from the form with no hole, and r²SCAN's starts may include its result. In \"HSE06, relaxed\", levels and comparisons between sites take the lower of the two forms, unless that hole went over 4.2 Å away. Where it's over 0.1 eV the lower, those comparisons leave out the other methods' values that involve this charge, as a film's means always do. They leave out those values in every method where HSE06's hole didn't stay at the defect, and r²SCAN's lies over 0.2 eV above one that spread or went elsewhere. A hop moves the defect by over 1.5 Å, or changes which anions are bonded to each other. It keeps its charge all the way, and in r²SCAN has a barrier back of at least 0.15 eV. Ways on which the charge leaves for a band weren't aimed at, and don't count. An oxide ion often moves by pushing on the next, so any O within 3 Å of it may make that move. But where the spare's own place moves no more than 1.5 Å, it's called a rearrangement, and isn't ranked among the ion's hops. A peroxide's paths were searched without spin, so a lower one on which its two holes part would be missed. A hop's barrier is r²SCAN's highest saddle over the start, with no zero-point energy or correction for images. Where it has several, those within 0.1 eV of that one were tested too, and some lower ones, as where its prefactor is large. So was every saddle at which a peroxide's bond is over 1.6 Å long, or shared with a third O, as the hybrids raise those. Its rate adds the waiting time over any of them that lengthens the wait by a quarter or more in some method. An untested one may still be the slowest. A rate is along that one way, and counts no time in any minimum but the start. A hop's end may fall further. A single hop may be undone, so these aren't the activation energies of diffusion. Climbing-image nudged elastic bands (NEBs) ran towards the likeliest neighbouring minima. A saddle was sought at each hump, and any that converged was relaxed down both sides, until saddles, or NEBs with no hump, joined the two ends, or a few rounds had run. The lowest hops found are given, with each sort of end in turn. Rates are from harmonic transition-state theory with quantum modes and no thermal expansion, times Skodje and Truhlar's tunnelling factor for a parabolic barrier. A prefactor is one saddle's rate divided by exp(−barrier/kT), so it includes the zero-point energy, which the barrier leaves out. Every method's rate has r²SCAN's prefactor, in which any other mode within 15 cm⁻¹ of zero counts as 15. The modes are the whole cell's, at the lower cutoff. Structures and charges are r²SCAN's. A way that was still unjoined after a few rounds of NEBs was dropped, unless those put it under every joined hop, in which case more were run. In, Ga and Zn count as bonded to O, F or N within 2.65, 2.35 and 2.5 Å, and to Cl within 0.35 more. Two anions are bonded within 2.1 Å, or 2.3 with Cl. A metal's count of O leaves out an added O₂. Its bond to O is broken or made if it passes that length by 0.15 Å on both sides.", "film's_making": "The film is modelled by 6 cubic, periodic and stoichiometric cells of 150 atoms, with no surface and no hydrogen of their own. A learned potential cooled each from a melt, at 30 K/ps from 1,900 to 700 K, at no pressure. Most compositions were cooled more slowly, but those like this one then tend to crystallise. 2 more of this film's cells were dropped for beginning to crystallise. r²SCAN relaxed the cells to zero pressure, though a cube keeps a shear stress of about 1 GPa, and aged them: it put a vacancy (neutral, and +2) or a proton at each O, or a hydride beside each metal atom, relaxed, undid that and relaxed again, and kept any form that was over 0.04 eV lower with no O–O or metal–metal bond. A wider search can still find lower ones. A sputtered or ALD film isn't made so, and its structure may differ.", "known_errors": "At 14 sites of seven such defects in two compositions, r²SCAN's search was repeated with about twice the starts and paths. Two, of F and Cl in an O's place, found lower starts and hadn't ended. Of the others' 14 lowest barriers, eight stayed within 0.05 eV, and six fell, by 3 to 23%, so a lower hop is often missed. Converged again in cells four times as large, in r²SCAN at the lower cutoff, 13 barriers moved by 0.06 eV (root mean square; 4% of their mean), and one of them by about 20%. Another, which moves 26 atoms, didn't converge there. At the same structures, 94 r²SCAN barriers, none of them O₂'s, differed in VASP by 0.05 eV (root mean square; 4% of their mean), and the oxide ion's by 9%. Against the RPA at the same structures, 131 barriers of F, Cl, N₂ and the oxide ion differed by 8% in r²SCAN, 4% in HSE06, 5% in DD-PBE0 and 14% in HISS (root mean squares, over their mean of 1.3 eV). But 31 of a peroxide were on average 5% under the RPA's in r²SCAN, and 28% over it in HSE06, 33% in DD-PBE0 and 55% in HISS. These defects' prefactors weren't tested, and nor was the harmonic approximation.", "lab_check": "We know of no measured barrier or rate that is surely this defect's, so these values are unchecked.", "cell": {"atoms": "In12 Zn60 O78", "side_Å": 12.24, "film's_density_g/cm³": 5.92}, "site": "cell 2, site 94, an O that was chosen at random, apart from its cell's others", "charges": [{"charge": "−2", "start": {"it_is": "an oxide ion", "its_anions": [{"atom": "O", "its_metals_(and_how_many_O_each_has)": "Zn at 2.12 Å (5 O), In at 2.14 Å (6 O), In at 2.16 Å (6 O), Zn at 2.18 Å (5 O), Zn at 2.24 Å (5 O)", "Bader_charge_e": -1.33}]}, "other_charges'_lowest_forms,_with_electrons_at_the_conduction_edge": {"0": {"away_Å": 4.3, "over_this_start,_with_that_move_but_no_barrier_eV": {"r²SCAN": 0.46, "HSE06": 0.79, "DD-PBE0": 1.43, "HISS": 1.6, "HSE06, relaxed": 0.82}}, "−1": {"away_Å": 0.2, "over_this_start,_with_that_move_but_no_barrier_eV": {"r²SCAN": 0.34, "HSE06": 0.77, "DD-PBE0": 1.09, "HISS": 1.2, "HSE06, relaxed": 0.76}}}, "search": "43 relaxations at neighbouring places, 22 NEBs and 25 saddles, some of which may be the same", "hops": [{"hop": "the spare oxide ion moves on", "the_spare's_place_moves,_whichever_O_takes_it,_by_Å": 5.62, "saddles_on_the_way": 4, "film's_change": {"furthest_move": "O by 2.96 Å", "move_over_0.5_Å": "7 O and 4 Zn", "bonds_broken": "1 In–O and 8 Zn–O", "bonds_made": "3 In–O and 9 Zn–O"}, "saddle": {"its_unstable_mode_moves_most": "O", "moving_O's_metals": "Zn at 1.93 Å (4 O), In at 2.06 Å (6 O), In at 2.11 Å (6 O)", "atoms_within_3.5_Å_of_the_moving_O_xyz": "O 0.00 0.00 0.00; Zn 1.29 0.77 1.21; In -0.92 1.36 -1.24; In 0.56 -2.04 0.01; O 2.25 -0.98 0.98; Zn 1.46 0.22 -2.28; Zn -0.89 -0.86 2.49; O -1.51 -2.28 -0.58; O 1.25 2.05 -1.51; O 0.05 0.87 2.71; O 0.83 -1.71 -2.28; Zn -2.93 -1.00 -0.05; O -2.95 0.89 -0.66; O -1.21 2.92 0.30; O 0.23 -2.43 2.13; O -1.69 0.06 -2.81; Zn -1.25 -1.88 -2.65", "imaginary_wavenumber_cm⁻¹": 97}, "end": {"it_is": "an oxide ion", "its_anions": [{"atom": "O", "its_metals_(and_how_many_O_each_has)": "Zn at 1.87 Å (4 O), Zn at 1.95 Å (4 O), In at 2.08 Å (6 O)", "Bader_charge_e": -1.28}]}, "end_over_the_start_eV": {"r²SCAN": 0.0, "HSE06": 0.05, "DD-PBE0": 0.05, "HISS": 0.05, "HSE06, relaxed": 0.05}, "barrier_eV": {"r²SCAN": 0.59, "HSE06": 0.72, "DD-PBE0": 0.73, "HISS": 0.87, "HSE06, relaxed": 0.73}, "barrier's_range_across_methods": {"eV": 0.28, "percent_of_their_mean": 38}, "zero-point_change_eV": -0.05, "rates": {"100 °C": {"prefactor_THz": 19.0, "log10_of_the_rate_per_second": {"HSE06": 3.5, "DD-PBE0": 3.4, "HISS": 1.5, "HSE06, relaxed": 3.4}, "range_in_decades": 2.0}, "250 °C": {"prefactor_THz": 16.0, "log10_of_the_rate_per_second": {"HSE06": 6.2, "DD-PBE0": 6.2, "HISS": 4.8, "HSE06, relaxed": 6.2}, "range_in_decades": 1.4}, "400 °C": {"prefactor_THz": 15.0, "log10_of_the_rate_per_second": {"HSE06": 7.8, "DD-PBE0": 7.7, "HISS": 6.7, "HSE06, relaxed": 7.7}, "range_in_decades": 1.1}}}, {"hop": "the spare oxide ion moves on", "the_spare's_place_moves,_whichever_O_takes_it,_by_Å": 3.88, "saddles_on_the_way": 2, "film's_change": {"furthest_move": "O by 1.89 Å", "move_over_0.5_Å": "6 O", "bonds_broken": "1 In–O and 5 Zn–O", "bonds_made": "3 In–O and 3 Zn–O"}, "saddle": {"its_unstable_mode_moves_most": "O", "moving_O's_metals": "Zn at 1.90 Å (4 O), Zn at 1.90 Å (5 O), In at 2.17 Å (6 O)", "atoms_within_3.5_Å_of_the_moving_O_xyz": "O 0.00 0.00 0.00; Zn -0.03 -0.96 1.64; Zn 0.17 -0.14 -1.89; In 0.90 1.89 0.57; Zn -1.95 -1.70 -0.46; O 1.27 1.75 -1.52; O 0.55 0.74 2.57; O -1.95 -0.38 -1.91; O -1.20 2.40 0.69; Zn -2.17 1.47 -0.90; O 1.56 -2.07 1.33; O -1.83 -1.69 1.56; O 0.96 -2.01 -2.18; Zn 1.14 -2.90 -0.44; Zn 2.83 -0.63 1.32; Zn -1.30 1.59 2.49; O 3.02 1.18 0.76", "imaginary_wavenumber_cm⁻¹": 65}, "end": {"it_is": "an oxide ion", "its_anions": [{"atom": "O", "its_metals_(and_how_many_O_each_has)": "Zn at 1.93 Å (4 O), Zn at 1.95 Å (5 O), Zn at 2.09 Å (4 O), In at 2.19 Å (6 O)", "Bader_charge_e": -1.29}]}, "end_over_the_start_eV": {"r²SCAN": 0.36, "HSE06": 0.42, "DD-PBE0": 0.42, "HISS": 0.44, "HSE06, relaxed": 0.43}, "barrier_eV": {"r²SCAN": 0.64, "HSE06": 0.72, "DD-PBE0": 0.72, "HISS": 0.76, "HSE06, relaxed": 0.73}, "barrier's_range_across_methods": {"eV": 0.13, "percent_of_their_mean": 18}, "zero-point_change_eV": -0.01, "rates": {"100 °C": {"prefactor_THz": 8.5, "log10_of_the_rate_per_second": {"HSE06": 3.2, "DD-PBE0": 3.2, "HISS": 2.6, "HSE06, relaxed": 3.1}, "range_in_decades": 0.6}, "250 °C": {"prefactor_THz": 8.7, "log10_of_the_rate_per_second": {"HSE06": 6.0, "DD-PBE0": 6.0, "HISS": 5.6, "HSE06, relaxed": 6.0}, "range_in_decades": 0.4}, "400 °C": {"prefactor_THz": 8.8, "log10_of_the_rate_per_second": {"HSE06": 7.6, "DD-PBE0": 7.6, "HISS": 7.2, "HSE06, relaxed": 7.5}, "range_in_decades": 0.3}}, "notes": ["At the saddle, in r²SCAN, the highest filled level lies over the conduction edge or within 0.3 eV of it, so in a larger cell the band may take its electrons.", "At the end, in r²SCAN, the highest filled level lies over the conduction edge or within 0.3 eV of it, so in a larger cell the band may take its electrons."]}], "barriers_of_the_other_hops_that_were_found,_in_r²SCAN_at_the_lower_cutoff_eV": [0.66], "notes": ["r²SCAN's search also met a minimum 0.56 eV under the start, with the defect 6.8 Å away and 10 of the atoms moved by over 0.5 Å.", "In r²SCAN, another charge's lowest form lies under the top of every hop that was found, so it may sooner change its charge. Doing so in place may take more.", "At the start, in r²SCAN, the highest filled level lies over the conduction edge or within 0.3 eV of it, so in a larger cell the band may take its electrons."]}, {"charge": "0", "start": {"it_is": "a peroxide ion", "bonds": ["O–O at 1.479 Å"], "its_anions": [{"atom": "O", "its_metals_(and_how_many_O_each_has)": "Zn at 1.99 Å (4 O), Zn at 2.01 Å (5 O), Zn at 2.30 Å (5 O)", "Bader_charge_e": -0.72}, {"atom": "O", "its_metals_(and_how_many_O_each_has)": "Zn at 1.96 Å (4 O), Zn at 2.05 Å (5 O)", "Bader_charge_e": -0.71}]}, "other_charges'_lowest_forms,_with_electrons_at_the_conduction_edge": {"−1": {"away_Å": 4.4, "over_this_start,_with_that_move_but_no_barrier_eV": {"r²SCAN": -0.12, "HSE06": -0.02, "DD-PBE0": -0.34, "HISS": -0.4, "HSE06, relaxed": -0.06}}, "−2": {"away_Å": 4.3, "over_this_start,_with_that_move_but_no_barrier_eV": {"r²SCAN": -0.46, "HSE06": -0.79, "DD-PBE0": -1.43, "HISS": -1.6, "HSE06, relaxed": -0.82}}}, "search": "36 relaxations at neighbouring places, 15 NEBs and 18 saddles, some of which may be the same", "hops": [{"hop": "the O–O bond passes to another pair of O", "saddles_on_the_way": 2, "film's_change": {"furthest_move": "O by 2.88 Å", "move_over_0.5_Å": "3 O", "bonds_broken": "5 Zn–O", "bonds_made": "5 Zn–O"}, "saddle": {"its_unstable_mode_moves_most": "O", "bonds": ["O–O at 1.938 Å", "O–O at 1.976 Å"], "its_anions": [{"atom": "O", "its_metals_(and_how_many_O_each_has)": "Zn at 1.93 Å (4 O), Zn at 2.02 Å (5 O), Zn at 2.02 Å (4 O)", "Bader_charge_e": -1.04}, {"atom": "O", "its_metals_(and_how_many_O_each_has)": "Zn at 1.96 Å (4 O), Zn at 2.11 Å (5 O), Zn at 2.45 Å (5 O)", "Bader_charge_e": -0.7}, {"atom": "O", "its_metals_(and_how_many_O_each_has)": "Zn at 1.98 Å (4 O), Zn at 2.09 Å (5 O), Zn at 2.09 Å (5 O), Zn at 2.27 Å (5 O)", "Bader_charge_e": -1.04}], "moving_O's_metals": "Zn at 1.96 Å (4 O), Zn at 2.11 Å (5 O), Zn at 2.45 Å (5 O)", "atoms_within_3.5_Å_of_the_moving_O_xyz": "O 0.00 0.00 0.00; O 1.77 -0.65 -0.44; Zn 0.60 1.62 -0.93; O -1.76 0.49 0.75; Zn -0.60 -0.88 1.82; Zn 0.64 -2.32 -0.47; Zn -2.30 -0.65 -0.91; O 0.75 -2.25 1.54; O 1.70 2.20 0.67; O -1.17 -2.40 -1.08; Zn 1.38 1.27 2.38; Zn 2.45 -1.29 1.35; Zn -1.71 2.47 0.75; O 0.41 1.64 -2.86; O 0.04 0.27 3.32; O -0.54 3.27 -0.73", "imaginary_wavenumber_cm⁻¹": 290}, "end": {"it_is": "a peroxide ion", "bonds": ["O–O at 1.497 Å"], "its_anions": [{"atom": "O", "its_metals_(and_how_many_O_each_has)": "Zn at 1.98 Å (4 O), Zn at 2.00 Å (4 O), In at 2.62 Å (6 O)", "Bader_charge_e": -0.74}, {"atom": "O", "its_metals_(and_how_many_O_each_has)": "Zn at 2.00 Å (4 O), Zn at 2.03 Å (4 O)", "Bader_charge_e": -0.7}]}, "end_over_the_start_eV": {"r²SCAN": 0.4, "HSE06": 0.45, "DD-PBE0": 0.45, "HISS": 0.48, "HSE06, relaxed": 0.45}, "barrier_eV": {"r²SCAN": 1.05, "HSE06": 1.5, "DD-PBE0": 1.52, "HISS": 1.89, "HSE06, relaxed": 1.5}, "barrier's_range_across_methods": {"eV": 0.83, "percent_of_their_mean": 56}, "zero-point_change_eV": -0.07, "rates": {"100 °C": {"prefactor_THz": 81.0, "log10_of_the_rate_per_second": {"r²SCAN": -0.3, "HSE06": -6.4, "DD-PBE0": -6.7, "HISS": -11.6, "HSE06, relaxed": -6.3}, "range_in_decades": 11.3}, "250 °C": {"prefactor_THz": 61.0, "log10_of_the_rate_per_second": {"r²SCAN": 3.6, "HSE06": -0.7, "DD-PBE0": -0.9, "HISS": -4.4, "HSE06, relaxed": -0.6}, "range_in_decades": 8.0}, "400 °C": {"prefactor_THz": 54.0, "log10_of_the_rate_per_second": {"r²SCAN": 5.8, "HSE06": 2.5, "DD-PBE0": 2.3, "HISS": -0.4, "HSE06, relaxed": 2.5}, "range_in_decades": 6.2}}}], "barriers_of_the_other_hops_that_were_found,_in_r²SCAN_at_the_lower_cutoff_eV": [1.23, 1.26, 1.31, 1.33, 1.46, 2.14], "notes": ["r²SCAN's search also met a minimum 0.35 eV under the start, with the defect 3.3 Å away and 4 of the atoms moved by over 0.5 Å.", "In r²SCAN, HSE06, DD-PBE0, HISS and relaxed HSE06, another charge's lowest form lies under the top of every hop that was found, so it may sooner change its charge in a film that has free electrons. Doing so in place may take more."]}], "note_on_the_runs": "A run of rough relaxations has up to four, with the time of all and the steps of the longest.", "run_times": ["rough r²SCAN relaxations of a search, in our DFT code, 21 runs (151 atoms): 185 to 831 s each on 4 vCPUs (AMD EPYC, AMD EPYC 9755, Intel Xeon).", "rough r²SCAN bands, with their saddles and descents, in our DFT code, 37 runs (151 atoms): 170 to 2,184 s each on 4 vCPUs (AMD EPYC, AMD EPYC 9755, Intel Xeon).", "r²SCAN saddle search and single point, in our DFT code, 3 runs (151 atoms): 148 to 283 s each on 8 vCPUs (AMD EPYC, AMD EPYC 9755).", "single points in HSE06, DD-PBE0, HISS, with the search for lower states, in our DFT code, 6 runs (151 atoms): 34 to 48 s each on one H100.", "HSE06 saddle search and single point, in our DFT code, 3 runs (151 atoms): 21 to 23 s each on one H100.", "r²SCAN relaxation and single point, in our DFT code, 3 runs (151 atoms): 146 to 147 s each on 8 vCPUs (AMD EPYC).", "HSE06 relaxation and single point, in our DFT code, 3 runs (151 atoms): 18 to 19 s each on one H100.", "the whole cell's rough r²SCAN force constants, by finite differences, in our DFT code, 6 runs (151 atoms): 131 to 145 s each on one H100.", "single points in r²SCAN, HSE06, DD-PBE0, HISS, with the search for lower states, in our DFT code, 2 runs (151 atoms): 39 to 51 s each on one H100."]}